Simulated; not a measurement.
{"formula": "CsCmTe4", "space_group": "P4/nbm", "property": "orbital make-up of the electronic states", "method": {"name": "r²SCAN+rVV10, with Löwdin's projections of the states", "program": "our DFT code", "known_error": "In our tests on 61 crystals, our DFT code and VASP agreed within 0.05 eV on a centre and 1 point on a share nine times in ten, but another choice of orbitals often changes a share by 10 to 60% of itself, and typically moves a centre by 0.1 eV, or by 0.3 for an early metal's d and 0.7 for a metal's p."}, "notes": ["Our DFT code projects the states on free atoms' orbitals, made orthogonal by Löwdin's method, and our own script averages over energy, so counts and shares are approximate.", "A shell's centre is the mean energy of the middle 80% of its filled states, over all its element's atoms, and its marks are the means around their 10% and 90% points. Its count includes its share of the bonds, so a formally empty shell has one too.", "Energies are from the valence-band top, and states are counted down to −12 eV, or −17 for Cs 5p, Cm 6d, Te 5s and Te 5p. A shell may have gaps between its marks, so its centre is a mean and needn't be a level. Weight in a distant band can pull a mark far out, and the centre too.", "In reality the 5f states of Cm are much changed by spin–orbit coupling and by correlation, which are left out, so their figures are only a rough guide.", "The shares of the highest filled and the lowest empty state are means over any states that are degenerate with them. Those within 0.3 eV can differ, since a flatter band nearby can outweigh that state.", "The rest of the states lies in shells that aren't named, such as most elements' outer s, or in no orbital, as between the atoms. Most metals' empty p shells aren't projected on, so their neighbours' counts and shares take in part of that weight.", "The empty d shell of Cs isn't projected on, so the other atoms' shares take in part of that weight.", "The d shell of Cm is wide enough to take in part of the neighbours' states, so its weight in the filled states can be too high.", "These states are calculated without spin–orbit coupling, which would split Cs 5p and Te 5p.", "The remaining notes are on the crystal's structure and ground state.", "Nearly all the compounds of Cm from which the hull is built are copies of like elements' compounds, so a missing competing phase is likelier than usual.", "Without spin–orbit coupling, a narrow gap in r²SCAN+rVV10 of a compound of Sb, Te, Hg or Tl can be too wide as well as too narrow.", "r²SCAN+rVV10 can choose the wrong magnetic order, or give one to a crystal that really has none."], "caution": "The crystal's structure or ground state is in some doubt; see the notes after the results.", "structure": {"origin_choice": 2, "cell": {"a": 6.906, "c": 9.439}, "sites": [["Cs", "2a", 0.25, 0.25, 0], ["Cm", "2b", 0.25, 0.25, 0.5], ["Te", "8m", 0.1067, 0.8933, 0.3035]], "relaxed_in": "r²SCAN+rVV10", "starting_structure": "a guess, made by putting other elements into another crystal's structure, with its cell estimated from like compounds, by learned potentials and a fit to DFT's volumes"}, "values": {"filled_shells": {"Cs 5p": {"electrons_per_atom": 6.0, "centre_eV": -9.21, "lower_mark_eV": -9.4, "upper_mark_eV": -9.1}, "Cm 6d": {"electrons_per_atom": 2.1, "centre_eV": null, "lower_mark_eV": null, "upper_mark_eV": -1.2}, "Cm 5f": {"electrons_per_atom": 7.1, "centre_eV": -3.78, "lower_mark_eV": -3.9, "upper_mark_eV": -3.4}, "Te 5s": {"electrons_per_atom": 1.8, "centre_eV": -11.27, "lower_mark_eV": -12.6, "upper_mark_eV": -8.7}, "Te 5p": {"electrons_per_atom": 4.4, "centre_eV": -2.77, "lower_mark_eV": -5.1, "upper_mark_eV": -1.2}}, "shares_within_0.3_eV_of_the_valence_band_top_percent": {"Te 5p": 75, "Cm 5f": 12, "Cm 6d": 11, "the rest": 1}, "shares_within_0.3_eV_of_the_conduction_band_bottom_percent": {"Te 5p": 60, "Cm 6d": 16, "Cm 5f": 10, "Te 5s": 7, "the rest": 7}, "shares_of_the_highest_filled_state_percent": {"Te 5p": 71, "Cm 5f": 16, "Cm 6d": 12, "the rest": 1}, "shares_of_the_lowest_empty_state_percent": {"Te 5p": 51, "Cm 6d": 26, "Te 5s": 10, "Cm 5f": 4, "the rest": 8}}, "ground_state": {"method": "r²SCAN+rVV10", "program": "our DFT code", "energy_above_hull_meV_per_atom": 0, "magnetic_order": "antiferromagnetic"}, "notes_on_the_results": {"notes": ["Part of Cm 6d lies far down, among the s bands, which pull its lower mark down to −11.2 eV, and can pull its centre too, which comes out at −3.60 eV, so neither is given as a value.", "The highest energy at which Cs 5p holds most of the states is −9.05 eV, and the next band begins 3.80 eV above that.", "The remaining notes are on the crystal's structure and ground state.", "The ground state's band edges weren't searched for again with spin–orbit coupling, so its gap with that may be too wide."]}, "run_times": {"this_property": ["Our DFT code, r²SCAN+rVV10 single point with density of states (24 atoms, 3×3×3 k-mesh, 6×6×6 k-mesh for the density of states, spin-polarised): 5.0 min on 16 vCPUs (Intel Xeon)."]}}